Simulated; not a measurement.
{"formula": "Ac2GeI2", "space_group": "P-3m1", "property": "orbital make-up of the electronic states", "method": {"name": "r²SCAN+rVV10, with Löwdin's projections of the states", "program": "our DFT code", "known_error": "In our tests on 61 crystals, our DFT code and VASP agreed within 0.05 eV on a centre and 1 point on a share nine times in ten, but another choice of orbitals often changes a share by 10 to 60% of itself, and typically moves a centre by 0.1 eV, or by 0.3 for an early metal's d and 0.7 for a metal's p."}, "notes": ["Our DFT code projects the states on free atoms' orbitals, made orthogonal by Löwdin's method, and our own script averages over energy, so counts and shares are approximate.", "A shell's centre is the mean energy of the middle 80% of its filled states, over all its element's atoms, and its marks are the means around their 10% and 90% points. Its count includes its share of the bonds, so a formally empty shell has one too.", "Energies are from the valence-band top, and states are counted down to −12 eV, or −17 for Ac 6d, Ge 4s, Ge 4p and I 5p. A shell may have gaps between its marks, so its centre is a mean and needn't be a level. Weight in a distant band can pull a mark far out, and the centre too.", "The shares of the highest filled and the lowest empty state are means over any states that are degenerate with them. Those within 0.3 eV can differ, since a flatter band nearby can outweigh that state.", "The rest of the states lies in shells that aren't named, such as most elements' outer s, or in no orbital, as between the atoms. Most metals' empty p shells aren't projected on, so their neighbours' counts and shares take in part of that weight.", "The d shell of Ac is wide enough to take in part of the neighbours' states, so its weight in the filled states can be too high.", "The f shell of Ac is empty in the free atom, so its count is mixed in from other states, and its weight in the filled states depends much on the projection.", "r²SCAN puts the empty f levels of Ac too low, so their share of the lowest empty states can be too high.", "These states are calculated without spin–orbit coupling, which would split I 5p."], "caution": "The crystal's structure or ground state is in some doubt; see the notes after the results.", "values": {"filled_shells": {"Ac 6d": {"electrons_per_atom": 1.9, "centre_eV": null, "lower_mark_eV": null, "upper_mark_eV": -0.2}, "Ac 5f": {"electrons_per_atom": 0.3, "centre_eV": -1.92, "lower_mark_eV": -5.6, "upper_mark_eV": -0.2}, "Ge 4s": {"electrons_per_atom": 1.3, "centre_eV": -6.8, "lower_mark_eV": -7.8, "upper_mark_eV": -6.3}, "Ge 4p": {"electrons_per_atom": 3.2, "centre_eV": -0.53, "lower_mark_eV": -3.9, "upper_mark_eV": -0.1}, "I 5p": {"electrons_per_atom": 5.2, "centre_eV": -3.16, "lower_mark_eV": -3.8, "upper_mark_eV": -2.5}}, "shares_within_0.3_eV_of_the_valence_band_top_percent": {"Ge 4p": 52, "Ac 6d": 36, "Ac 5f": 6, "I 5p": 3, "the rest": 4}, "shares_within_0.3_eV_of_the_conduction_band_bottom_percent": {"Ac 6d": 89, "I 5p": 4, "Ac 5f": 3, "Ge 4p": 2, "the rest": 2}, "shares_of_the_highest_filled_state_percent": {"Ge 4p": 53, "Ac 6d": 30, "Ac 5f": 9, "I 5p": 5, "the rest": 3}, "shares_of_the_lowest_empty_state_percent": {"Ac 6d": 95, "I 5p": 3, "the rest": 2}}, "structure": {"cell": {"a": 4.654, "c": 11.023}, "sites": [["Ac", "2d", "1/3", "2/3", 0.1568], ["Ge", "1a", 0, 0, 0], ["I", "2d", "1/3", "2/3", 0.6514]], "relaxed_in": "r²SCAN+rVV10", "starting_structure": "a guess, made by putting other elements into another crystal's structure, and relaxing or resizing it with learned potentials"}, "ground_state": {"method": "r²SCAN+rVV10", "program": "our DFT code", "energy_above_hull_meV_per_atom": 0, "magnetic_order": "none"}, "notes_on_the_results": {"notes": ["Part of Ac 6d lies far down, among the s bands, which pull its lower mark down to −9.2 eV, and can pull its centre too, which comes out at −2.25 eV, so neither is given as a value.", "The remaining notes are on the crystal's structure and ground state.", "At its size, the gap in r²SCAN+rVV10 is typically 20 to 40% too narrow, by our tests, and can be under half the real one."]}, "run_times": {"this_property": ["Our DFT code, r²SCAN+rVV10 single point with density of states (5 atoms, 147 k-points, 980-point k-mesh for the density of states): 19 s on 16 vCPUs (Intel Xeon)."]}}